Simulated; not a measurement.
{"property": "how strain changes a point defect's energies", "host": "4H-SiC", "formula": "SiC", "defect": "Ga on a site of Si paired with P on a site of C", "symbol": "Ga_Si–P_C", "method": "Plane-wave PAW DFT, in a supercell of 160 sites with one k-point away from Γ, Gaussian smearing of 0.01 eV and no symmetry, at 0 K and without vibrations, dispersion or spin–orbit coupling. Each charge starts from its own lowest site, structure and spin, which a search of many sites, rebonded shapes and random moves had found in r²SCAN and HSE06, without strain and with an older build. HSE06 relaxed the atoms to 0.005 eV/Å without strain, and to 0.01 at each strain of the series. DD-r²SCAN and r²SCAN each moved the atoms again, without strain. Each method has its own lattice and elastic constants, and its cutoff's middle is 390 eV in HSE06, 450 eV in DD-r²SCAN and 450 eV in r²SCAN. DD-r²SCAN is a dielectric-dependent global hybrid on r²SCAN, whose 15.1% of exact exchange is the inverse of r²SCAN's optical permittivity. G₀W₀ gives only the slope of the host's gap, on r²SCAN's orbitals and lattice and among 6×6×2 k-points. Each relaxed cell was searched for lower electronic states. A strained one starts from the unstrained structure and magnetic order, so another form may come lower under strain. Dipoles come from the stress less the perfect supercell's, averaged over the defect's own symmetry.", "known_error": "Against measurements, and as a share of their mean size, HSE06 missed the volumes of 12 dopants in Si, Ge, GaAs and diamond by 20% on average, the pressure shifts of 16 levels in Si, Ge, GaAs and InP by 19%, and the traceless dipoles of 6 defects in Si and diamond by 26%, with every clear sign right. Most of those levels' shifts are largely the band's own. No other host was checked, and so no oxide or nitride.", "definitions": "Strain and stress are positive in tension. The conventional cell's a lies along x and its b in the plane of x and y, and tensors are listed as xx, yy, zz, yz, xz and xy. The elastic dipole is minus the formation energy's slope in the strain, with the atoms' chemical potentials fixed. The relaxation volume is that energy's slope in the pressure, where 1 Å³ is 6.24 meV/GPa. It's the crystal's change of volume at a fixed number of sites. An atom's listed neighbours are only its nearest, and may leave out bonds that are over about a tenth longer. Under biaxial strain the crystal is a film on the named plane with a free face, and under uniaxial stress a bar along the named direction with free sides, both by linear elasticity. Slopes are for the printed orientation under each equivalent plane or direction. The series takes at each sign the one that lowers the energy most, as if the defect could turn. The values hold only for the printed form and its copies under the host's symmetry. Any form on an unlike site or along an unlike bond (basal instead of along c, or the reverse) wasn't strained, though it can lie close in energy and have slopes of the other sign.", "notes": [], "host_crystal": {"space_group": "P6_3mc", "a_b_c_Å": {"HSE06": [3.073, 3.073, 10.056], "DD-r²SCAN": [3.069, 3.069, 10.048], "r²SCAN": [3.078, 3.078, 10.077]}, "volume_per_atom_Å3": {"HSE06": 10.28, "DD-r²SCAN": 10.25, "r²SCAN": 10.33}, "bulk_modulus_GPa": {"HSE06": 233, "DD-r²SCAN": 235, "r²SCAN": 227}, "elastic_constants_in_HSE06_GPa": {"C11": 528, "C12": 115, "C13": 58, "C33": 577, "C44": 171, "C66": 207}, "band_gap_eV": {"HSE06": 3.15, "DD-r²SCAN": 3.51, "r²SCAN": 2.61}, "gap_under_pressure_meV_per_GPa": {"HSE06": 2.4, "DD-r²SCAN": 3.0, "r²SCAN": 2.2, "G₀W₀": 4.4}}, "states": [{"charge": 0, "net_spin_μB": 0, "structure_in_HSE06": {"point_group_within_0.1_Å": "m", "in_words": "One P has 3 Si at 2.12 to 2.13 Å and 1 Ga at 2.20 Å, and lies on a site of C, which in the perfect crystal has 4 neighbours at a mean 1.88 Å. One Ga has 3 C at 1.96 Å and 1 P at 2.20 Å, and lies 0.30 Å from a site of Si, which in the perfect crystal has 4 neighbours at a mean 1.89 Å.", "nearest_atoms_Å": ["Ga 0.00 -1.03 0.38", "P 0.00 1.03 -0.38", "C 1.66 -1.72 -0.40", "C -1.66 -1.73 -0.39", "C 0.00 -0.78 2.33", "Si 0.00 1.02 -2.51", "Si 1.73 2.02 0.36", "Si -1.73 2.02 0.36"]}, "Bader_charges_and_volumes_in_HSE06": "P -1.92 e and 20.6 Å³; Ga +1.24 e and 9.7 Å³; the perfect host's C -2.86 e and 16.3 Å³; the perfect host's Si +2.86 e and 4.3 Å³", "elastic_dipole_eV": {"HSE06": [23.3, 21.1, 23.0, 0.8, 0.0, 0.0], "DD-r²SCAN": [23.5, 21.2, 23.2, 0.8, 0.0, 0.0], "r²SCAN": [22.8, 20.6, 22.6, 0.8, 0.0, 0.0]}, "relaxation_volume_Å3": {"HSE06": 15.5, "DD-r²SCAN": 15.4, "r²SCAN": 15.5}, "slopes_of_the_formation_energy": {"meV_per_%_of_biaxial_strain": {"(0 0 1)": {"HSE06": -397, "DD-r²SCAN": -405, "r²SCAN": -394}}, "meV_per_%_of_strain_under_uniaxial_stress": {"[1 0 0]": {"HSE06": -170, "DD-r²SCAN": -175, "r²SCAN": -171}, "[1 1 0], [0 1 0]": {"HSE06": -151, "DD-r²SCAN": -155, "r²SCAN": -151}}}}], "agreement_of_the_methods": "Each of the defect's volumes and slopes has 3 methods. Of the 4 that aren't close to zero, they agree on every sign, and their range is a median 3% of the largest size.", "series_in_HSE06": {"hydrostatic_pressure": {"volume_change_%": [-1.5, 0.0, 1.5], "pressure_GPa": [3.6, 0.0, -3.38], "band_gap_eV": [3.154, 3.146, 3.137], "charge_0": {"change_in_formation_energy_meV": [341, 0, -332], "mean_distance_from_P_to_its_3_nearest_Si_Å": [2.119, 2.127, 2.136], "mean_distance_from_Ga_to_its_3_nearest_C_Å": [1.951, 1.961, 1.971]}}, "biaxial_strain_on_(0 0 1)": {"strain_%": [-2.0, -1.0, 0.0, 1.0, 2.0], "stress_GPa": [-13.71, -6.58, 0.0, 6.06, 11.62], "volume_change_per_unit_strain": 1.8, "band_gap_eV": [2.986, 3.073, 3.146, 3.145, 3.042], "charge_0": {"change_in_formation_energy_meV": [814, 402, 0, -392, -773], "mean_distance_from_P_to_its_3_nearest_Si_Å": [2.108, 2.118, 2.127, 2.137, 2.147], "mean_distance_from_Ga_to_its_3_nearest_C_Å": [1.941, 1.951, 1.961, 1.971, 1.982]}}, "uniaxial_stress_along_[1 0 0]_unless_another_is_named": {"strain_%": [-1.0, 0.0, 1.0], "stress_GPa": [-5.12, 0.0, 4.87], "volume_change_per_unit_strain": 0.71, "band_gap_eV": [3.04, 3.146, 3.068], "charge_0": {"direction": ["[1 1 0]", null, "[1 0 0]"], "change_in_formation_energy_meV": [150, 0, -170], "mean_distance_from_P_to_its_3_nearest_Si_Å": [2.124, 2.127, 2.133], "mean_distance_from_Ga_to_its_3_nearest_C_Å": [1.958, 1.961, 1.967]}}}, "run_times": ["HSE06 relaxation and search for lower states of the perfect supercell, in the DFT code (160 atoms): 23 s on one H100.", "HSE06 relaxation and search for lower states, in the DFT code (160 atoms): 22 s on one H100.", "HSE06 relaxations and searches for lower states under strain of the perfect supercell, in the DFT code, 4 runs (160 atoms): 32 to 58 s each on one H200.", "HSE06 relaxations and searches for lower states under strain, in the DFT code (160 atoms): 111 s on one H100.", "DD-r²SCAN relaxation and search for lower states of the perfect supercell, in the DFT code (160 atoms): 25 s on one H200.", "DD-r²SCAN relaxation and search for lower states, in the DFT code (160 atoms): 25 s on one H100.", "r²SCAN relaxation and search for lower states of the perfect supercell, in the DFT code (160 atoms): 68 s on 8 vCPUs (AMD EPYC).", "r²SCAN relaxation and search for lower states, in the DFT code (160 atoms): 101 s on 8 vCPUs (AMD EPYC 9755)."]}